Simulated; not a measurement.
{"material": "Fm-3m VH₂(111) on I4₁22 CdAs₂(100)", "family": "metals on semiconductors and insulators", "design": {"substrate": "CdAs2", "film": "VH2", "fit": 1}, "method": "One abrupt interface between two stoichiometric slabs in vacuum, at 0 K, with the film strained to the substrate. Indices are on the axes of each space group's standard setting. Each crystal was relaxed beforehand in r²SCAN+rVV10 in VASP. The learned potential PET-MAD ranked its faces and endings, and with D3 chose the arrangement, and but for magnetic metals and some other magnets set the film's thinning and inner displacements and each slab's far face, which DFT holds as they are. r²SCAN+rVV10 in our DFT code (PAW, 480 eV, dipole correction) relaxed up to 6 Å on each side of the interface, and the same atoms of each slab alone, for up to three pairs of endings. The values are those of the pair with the highest work of separation less the cost of its two cuts, which is the potential's less what the bare slabs gain in DFT. Band edges are those of the unstrained bulk crystals in HSE06, plus any spin–orbit shift from r²SCAN in VASP, lined up by the atoms' potentials in each slab's middle, and followed to the interface along any field there.", "check_against_measurements": {"summary": "The barriers were compared with published measurements on 249 pairs, whatever face was measured and with a pair's two barriers related by its measured gap, and were 0.45 eV off for electrons and 0.53 for holes (root mean square), with the largest misses on wide gaps. Their differences between two substrates under one metal beat predicting none, though for electrons only narrowly without the gaps of over 5 eV, but those between two metals on one substrate didn't: they were 0.44 eV off against 0.38, though 70% of those measured at 0.2 eV or more had the right sign. The works were compared with those of 62 pairs, mostly from liquid drops on ceramics or glass and then raised by 28% (the median by which the solid metals' calculated surface energies exceed their liquids' measured surface tensions), and were 0.76 J/m² too high on average, most of all on nitrides, SiC and diamond, and their differences were worse than predicting none (1.04 against 0.54 J/m²). The dipole is unchecked. Where two metals' barriers were calculated to differ by 0.65 eV or more, the measured difference was typically a third of that, so a ranking of metals is the calculation's, and may not hold in real contacts. The 25 electron barriers that were calculated at 0.6 eV or less, with 1.5 eV or more for holes, were 0.5 eV too low on average. About a fifth of the library was added after this comparison: most of its magnets, ordered alloys and semimetals, every crystal of over 24 atoms, and those with Pr, Nd or a noble gas. Eleven electron barriers with those metals, seven of them Cr's, were then 0.77 eV off, or 0.43 without Cr on BN, which was 2.2 eV too low. Three more were stopped unfinished.", "properties": {"electron barrier": {"bar": "missed, with an error in a change of substrate of 0.63 eV, against a bar of 0.40 and 1.31 for predicting no change", "least_change_taken_as_resolved": "0.65 eV"}, "hole barrier": {"bar": "missed, with an error in a change of substrate of 0.80 eV, against a bar of 0.40 and 1.71 for predicting no change", "least_change_taken_as_resolved": "0.8 eV"}}, "failed": {"a barrier's change between two metals on one substrate": "an error of 0.44 eV, against a bar of 0.40 and 0.38 for predicting no change", "work of separation": "an error in a change of 1.04 J/m², against a bar of 0.45 and 0.54 for predicting no change"}}, "known_limit": "Against measurements of liquid metals on crystals with a gap, this method's works of separation did worse than predicting no change. They are those of ideal, clean faces, and can be many times the measured ones, above all on diamond, SiC and nitrides. Our DFT code often warns that a k-mesh, which is shifted off Γ, lacks the crystal's symmetry. For 107 bulk crystals with that warning, the HSE06 gaps were within 0.1 eV of VASP's. Its effect on the slabs is untested.", "warnings": ["VH₂ is taken to have no magnetic order, and so has no spin here, whether or not r²SCAN would give it a moment.", "Nothing tests how far the two crystals would react in time, or whether this interface could be grown. Other faces, endings or oxygen contents can give very different values."], "caution": "Some of these results are doubtful; see the notes after them.", "substrate": {"formula": "CdAs2", "space_group": "I4_122", "lattice_lengths_A": [7.997, 7.997, 4.701], "face": "(100)", "cells_in_the_ending": 1, "outer_planes_before_relaxing": "Cd, As at 0.5 Å, As₂ at 2.0 Å (the cut goes through a plane of Cd₂, and leaves it partly filled, with Cd)", "on_the_relaxed_bare_face": "each element's outermost atom lies at a depth of 0.0 Å for As and 0.3 Å for Cd", "hse06_gap_eV": 0.91, "r2scan_rvv10_gap_without_spin_orbit_coupling_eV": 0.6, "spin_orbit_coupling_included": true, "bare_ionisation_energy_eV": 5.26, "bare_electron_affinity_eV": 4.35}, "film": {"formula": "VH2", "space_group": "Fm-3m", "lattice_lengths_A": [4.182, 4.182, 4.182], "face": "(111)", "cells_in_the_ending": 1, "outer_planes_before_relaxing": "H, V at 0.6 Å, H at 1.2 Å, H at 2.4 Å", "on_the_relaxed_bare_face": "each element's outermost atom lies at a depth of 0.0 Å for H and 0.8 Å for V", "note": "The lattice lengths are the unstrained crystal's, and the bare levels the strained film's.", "bare_work_function_eV": 4.43}, "fit": "14 cells of VH₂(111) on 3 of CdAs₂(100), with [2-31] along [010], in 112.8 Å² and 276 atoms; the film is strained by +4.1% and +2.2% in the plane and −1.9% along its normal", "values": {"electron_barrier_eV": 0.19, "hole_barrier_eV": 0.71, "work_of_separation_J_per_m2": 1.04, "shortest_distance_across_A": 2.1, "interface_dipole_eV": -0.11}, "standard_errors": {"electron_barrier_eV": 0.2, "hole_barrier_eV": 0.2, "interface_dipole_eV": 0.2}, "definitions": {"electron_barrier_eV": "The substrate's conduction edge less the Fermi level.", "hole_barrier_eV": "The Fermi level less the substrate's valence edge.", "work_of_separation_J_per_m2": "The energy to part the interface into two relaxed slabs, with the film still strained.", "shortest_distance_across_A": "The shortest distance between an atom of the substrate and one of the film.", "interface_dipole_eV": "How far joining raises the film's levels against the substrate's, from where a common vacuum level puts them.", "standard_errors": "Rough allowances for tied endings, a field in a slab, charge in r²SCAN's bands or a semimetal's gap on the k-mesh. They aren't statistical, and leave out the method's own error."}, "search": ["the learned potential PET-MAD, with D3's dispersion, relaxed 32 placings, and has a work of separation of 1.09 J/m² for this one", "CdAs₂ ends, before relaxing and in one cell of its face, in Cd, As at 0.5 Å, As₂ at 2.0 Å (the cut goes through a plane of Cd₂, and leaves it partly filled, with Cd)", "VH₂ ends, before relaxing and in one cell of its face, in H, V at 0.6 Å, H at 1.2 Å, H at 2.4 Å"], "other_endings": [], "bonding": "shortest distance across 2.10 Å (H–As, the film's atom first); contacts within 1.17 times their covalent radii and 0.7 Å of both atoms' shortest: V–As 8.0 per nm² at 2.46–3.09 Å, V–Cd 3.5 per nm² at 2.78–2.97 Å", "structure": {"cell_A": [[0.0, 7.997, 0.0], [-14.103, 0.0, 0.0], [0.0, 0.0, 46.08]], "symbols": "Cd As As As As Cd Cd As As As As Cd Cd As As As As Cd Cd As As As As Cd Cd As As As As Cd Cd As As As As Cd Cd As As As As Cd Cd As As As As Cd Cd As As As As Cd Cd As As As As Cd Cd As As As As Cd Cd As As As As Cd Cd As As As As Cd Cd As As As As Cd Cd As As As As Cd Cd As As As As Cd Cd As As As As Cd Cd As As As As Cd H V H H V H H V H H V H H V H H V H H V H H V H H V H H V H H V H H V H H V H H V H H V H H V H H V H H V H H V H H V H H V H H V H H V H H V H H V H H V H H V H H V H H V H H V H H V H H V H H V H H V H H V H H V H H V H H V H H V H H V H H V H H V H H V H H V H H V H H V H H V H H V H H V H H V H H V H H V H H V H H V H H V H H V H", "substrate_atoms": 108, "positions_from_the_learned_potential_A": [[-4.62, 0.51, 6.74], [-7.41, 2.21, 6.83], [-8.81, 3.61, 8.26], [-6.55, 0.55, 8.44], [-5.24, 2.1, 9.83], [-7.1, 4.06, 10.25], [-8.31, 0.09, 10.51], [-5.29, 5.99, 10.88], [-6.46, 7.51, 12.37], [-8.81, 4.48, 12.37], [-7.64, 6.0, 13.89], [-4.7, 0.0, 14.37], [-5.88, 4.0, 14.37], [-7.64, 2.0, 14.86], [-8.81, 3.51, 16.37], [-6.46, 0.48, 16.37], [-5.29, 2.0, 17.89], [-7.05, 4.0, 18.37], [-8.23, 0.0, 18.37], [-5.29, 6.0, 18.86], [-6.46, 7.51, 20.37], [-8.81, 4.48, 20.37], [-7.64, 6.0, 21.89], [-4.7, 0.0, 22.37], [-5.88, 4.0, 22.37], [-7.64, 2.0, 22.85], [-8.81, 3.51, 24.37], [-6.46, 0.48, 24.37], [-5.3, 2.04, 25.86], [-7.1, 3.98, 26.51], [-8.39, 7.79, 26.23], [-5.26, 6.05, 26.43], [-6.34, 7.7, 27.9], [-8.48, 4.54, 28.79], [-6.92, 6.21, 29.66], [-4.89, 1.68, 29.16], [-14.02, 0.51, 6.74], [-2.71, 2.21, 6.83], [-4.11, 3.61, 8.26], [-1.85, 0.55, 8.44], [-0.54, 2.1, 9.83], [-2.4, 4.06, 10.25], [-3.61, 0.09, 10.51], [-0.59, 5.99, 10.88], [-1.76, 7.51, 12.37], [-4.11, 4.48, 12.37], [-2.94, 6.0, 13.89], [-0.0, 0.0, 14.37], [-1.18, 4.0, 14.37], [-2.94, 2.0, 14.86], [-4.11, 3.51, 16.37], [-1.76, 0.48, 16.37], [-0.59, 2.0, 17.89], [-2.35, 4.0, 18.37], [-3.53, 0.0, 18.37], [-0.59, 6.0, 18.86], [-1.76, 7.51, 20.37], [-4.11, 4.48, 20.37], [-2.94, 6.0, 21.89], [-0.0, 0.0, 22.37], [-1.18, 4.0, 22.37], [-2.94, 2.0, 22.85], [-4.11, 3.51, 24.37], [-1.76, 0.48, 24.37], [-0.57, 1.98, 25.87], [-2.41, 4.09, 26.34], [-3.47, 0.08, 26.35], [-0.64, 6.06, 26.83], [-1.7, 7.74, 28.33], [-4.26, 4.68, 28.23], [-3.34, 6.51, 29.57], [-2.0, 2.6, 29.13], [-9.32, 0.51, 6.74], [-12.11, 2.21, 6.83], [-13.51, 3.61, 8.26], [-11.25, 0.55, 8.44], [-9.94, 2.1, 9.83], [-11.8, 4.06, 10.25], [-13.01, 0.09, 10.51], [-10.0, 5.99, 10.88], [-11.16, 7.51, 12.37], [-13.51, 4.48, 12.37], [-12.34, 6.0, 13.89], [-9.4, 0.0, 14.37], [-10.58, 4.0, 14.37], [-12.34, 2.0, 14.86], [-13.51, 3.51, 16.37], [-11.16, 0.48, 16.37], [-9.99, 2.0, 17.89], [-11.75, 4.0, 18.37], [-12.93, 0.0, 18.37], [-9.99, 6.0, 18.86], [-11.16, 7.51, 20.37], [-13.51, 4.48, 20.37], [-12.34, 6.0, 21.89], [-9.4, 0.0, 22.37], [-10.58, 4.0, 22.37], [-12.34, 2.0, 22.85], [-13.51, 3.51, 24.37], [-11.16, 0.48, 24.37], [-9.99, 1.99, 25.88], [-11.77, 4.0, 26.4], [-12.83, 7.96, 26.52], [-9.94, 5.81, 27.26], [-11.27, 7.18, 28.77], [-13.9, 4.17, 28.12], [-12.55, 5.35, 29.7], [-9.65, 1.75, 28.86], [-3.01, 7.31, 39.34], [-2.67, 5.6, 38.62], [-4.35, 6.16, 38.17], [-2.67, 5.61, 36.88], [-4.35, 6.18, 36.33], [-3.0, 7.31, 35.78], [-4.34, 6.16, 34.52], [-3.0, 7.32, 33.98], [-2.66, 5.58, 33.51], [-2.96, 7.3, 32.21], [-2.64, 5.56, 31.7], [-4.4, 6.04, 31.42], [-5.02, 1.6, 39.34], [-4.69, 7.88, 38.62], [-6.36, 0.45, 38.17], [-4.69, 7.9, 36.88], [-6.36, 0.47, 36.33], [-5.02, 1.6, 35.78], [-6.36, 0.47, 34.53], [-5.01, 1.59, 33.96], [-4.67, 7.87, 33.4], [-4.98, 1.55, 32.16], [-4.62, 7.8, 31.58], [-6.38, 0.43, 31.02], [-4.02, 4.45, 39.34], [-3.68, 2.74, 38.62], [-5.35, 3.31, 38.17], [-3.68, 2.76, 36.88], [-5.36, 3.32, 36.33], [-4.01, 4.46, 35.78], [-5.36, 3.31, 34.52], [-4.01, 4.43, 33.98], [-3.67, 2.72, 33.39], [-4.03, 4.38, 32.16], [-3.66, 2.7, 31.57], [-5.38, 3.27, 30.99], [-8.05, 1.03, 39.34], [-7.71, 7.31, 38.62], [-9.38, 7.88, 38.17], [-7.71, 7.33, 36.88], [-9.38, 7.89, 36.33], [-8.04, 1.03, 35.78], [-9.38, 7.89, 34.53], [-8.04, 1.04, 34.0], [-7.7, 7.31, 33.48], [-8.04, 1.03, 32.19], [-7.72, 7.3, 31.67], [-9.35, 7.92, 31.01], [-7.04, 3.88, 39.34], [-6.7, 2.17, 38.62], [-8.38, 2.74, 38.17], [-6.7, 2.19, 36.88], [-8.38, 2.75, 36.33], [-7.03, 3.89, 35.78], [-8.39, 2.76, 34.53], [-7.04, 3.88, 33.97], [-6.69, 2.15, 33.44], [-7.08, 3.79, 32.16], [-6.66, 2.11, 31.68], [-8.34, 2.68, 31.03], [-6.03, 6.74, 39.34], [-5.69, 5.03, 38.62], [-7.37, 5.59, 38.17], [-5.7, 5.04, 36.88], [-7.37, 5.61, 36.33], [-6.02, 6.74, 35.78], [-7.38, 5.6, 34.52], [-6.02, 6.75, 33.98], [-5.69, 5.01, 33.45], [-6.03, 6.76, 32.21], [-5.77, 4.98, 31.65], [-7.44, 5.52, 31.71], [-11.07, 0.46, 39.34], [-10.73, 6.74, 38.62], [-12.41, 7.3, 38.17], [-10.73, 6.76, 36.88], [-12.41, 7.32, 36.33], [-11.06, 0.46, 35.78], [-12.4, 7.33, 34.53], [-11.05, 0.46, 33.97], [-10.72, 6.75, 33.41], [-11.04, 0.51, 32.16], [-10.72, 6.8, 31.6], [-12.43, 7.4, 31.15], [-10.06, 3.31, 39.34], [-9.72, 1.6, 38.62], [-11.4, 2.16, 38.17], [-9.73, 1.61, 36.88], [-11.4, 2.18, 36.33], [-10.05, 3.31, 35.78], [-11.39, 2.18, 34.52], [-10.06, 3.32, 33.97], [-9.71, 1.61, 33.44], [-10.1, 3.31, 32.15], [-9.69, 1.62, 31.64], [-11.4, 2.18, 30.97], [-9.05, 6.17, 39.34], [-8.72, 4.46, 38.62], [-10.39, 5.02, 38.17], [-8.72, 4.47, 36.88], [-10.39, 5.04, 36.33], [-9.05, 6.17, 35.78], [-10.39, 5.04, 34.52], [-9.06, 6.17, 33.96], [-8.72, 4.46, 33.42], [-9.11, 6.18, 32.15], [-8.76, 4.4, 31.62], [-10.37, 5.02, 31.06], [-14.09, 7.88, 39.34], [-13.75, 6.17, 38.62], [-1.33, 6.73, 38.17], [-13.76, 6.18, 36.88], [-1.33, 6.75, 36.33], [-14.08, 7.88, 35.78], [-1.33, 6.75, 34.53], [-14.09, 7.9, 34.0], [-13.74, 6.17, 33.51], [-14.05, 7.9, 32.19], [-13.71, 6.17, 31.7], [-1.25, 6.67, 31.11], [-13.08, 2.74, 39.34], [-12.75, 1.03, 38.62], [-0.32, 1.59, 38.17], [-12.75, 1.04, 36.88], [-0.32, 1.61, 36.33], [-13.07, 2.74, 35.78], [-0.33, 1.62, 34.53], [-13.06, 2.75, 33.99], [-12.73, 1.03, 33.46], [-13.08, 2.77, 32.19], [-12.71, 1.07, 31.71], [-0.25, 1.6, 31.01], [-12.07, 5.6, 39.34], [-11.74, 3.89, 38.62], [-13.41, 4.45, 38.17], [-11.74, 3.9, 36.88], [-13.41, 4.46, 36.33], [-12.07, 5.6, 35.78], [-13.4, 4.47, 34.53], [-12.05, 5.61, 33.98], [-11.73, 3.89, 33.43], [-12.03, 5.63, 32.23], [-11.75, 3.92, 31.62], [-13.5, 4.38, 31.26], [-2.0, 2.17, 39.34], [-1.67, 0.46, 38.62], [-3.34, 1.02, 38.17], [-1.67, 0.47, 36.88], [-3.34, 1.04, 36.33], [-1.99, 2.17, 35.78], [-3.34, 1.03, 34.52], [-2.0, 2.17, 33.96], [-1.65, 0.45, 33.41], [-2.01, 2.13, 32.17], [-1.59, 0.42, 31.63], [-3.28, 0.96, 31.08], [-0.99, 5.02, 39.34], [-0.66, 3.31, 38.62], [-2.33, 3.88, 38.17], [-0.66, 3.33, 36.88], [-2.33, 3.89, 36.33], [-0.99, 5.03, 35.78], [-2.34, 3.88, 34.53], [-0.98, 5.03, 34.01], [-0.65, 3.31, 33.47], [-0.98, 5.01, 32.22], [-0.67, 3.28, 31.7], [-2.32, 3.89, 31.03]], "relaxed_positions_A": [[-4.62, 0.51, 6.74], [-7.41, 2.21, 6.83], [-8.81, 3.61, 8.26], [-6.55, 0.55, 8.44], [-5.24, 2.1, 9.83], [-7.1, 4.06, 10.25], [-8.31, 0.09, 10.51], [-5.29, 5.99, 10.88], [-6.46, 7.51, 12.37], [-8.81, 4.48, 12.37], [-7.64, 6.0, 13.89], [-4.7, 0.0, 14.37], [-5.88, 4.0, 14.37], [-7.64, 2.0, 14.86], [-8.81, 3.51, 16.37], [-6.46, 0.48, 16.37], [-5.29, 2.0, 17.89], [-7.05, 4.0, 18.37], [-8.23, 0.0, 18.37], [-5.29, 6.0, 18.86], [-6.46, 7.51, 20.37], [-8.81, 4.48, 20.37], [-7.64, 6.0, 21.89], [-4.7, 0.0, 22.37], [-5.88, 4.0, 22.37], [-7.64, 2.0, 22.85], [-8.81, 3.51, 24.37], [-6.46, 0.48, 24.37], [-5.31, 2.03, 25.87], [-7.06, 4.04, 26.42], [-8.37, 7.87, 26.28], [-5.27, 6.12, 26.47], [-6.44, 7.62, 28.06], [-8.57, 4.45, 28.61], [-7.02, 5.98, 29.77], [-4.75, 1.39, 29.24], [-14.02, 0.51, 6.74], [-2.71, 2.21, 6.83], [-4.11, 3.61, 8.26], [-1.85, 0.55, 8.44], [-0.54, 2.1, 9.83], [-2.4, 4.06, 10.25], [-3.61, 0.09, 10.51], [-0.59, 5.99, 10.88], [-1.76, 7.51, 12.37], [-4.11, 4.48, 12.37], [-2.94, 6.0, 13.89], [0.0, 0.0, 14.37], [-1.18, 4.0, 14.37], [-2.94, 2.0, 14.86], [-4.11, 3.51, 16.37], [-1.76, 0.48, 16.37], [-0.59, 2.0, 17.89], [-2.35, 4.0, 18.37], [-3.53, 0.0, 18.37], [-0.59, 6.0, 18.86], [-1.76, 7.51, 20.37], [-4.11, 4.48, 20.37], [-2.94, 6.0, 21.89], [0.0, 0.0, 22.37], [-1.18, 4.0, 22.37], [-2.94, 2.0, 22.85], [-4.11, 3.51, 24.37], [-1.76, 0.48, 24.37], [-0.57, 1.99, 25.87], [-2.42, 4.11, 26.34], [-3.44, 0.14, 26.4], [-0.63, 6.08, 26.85], [-1.67, 7.74, 28.38], [-4.29, 4.68, 28.22], [-3.31, 6.46, 29.6], [-2.0, 2.67, 29.12], [-9.32, 0.51, 6.74], [-12.11, 2.21, 6.83], [-13.51, 3.61, 8.26], [-11.25, 0.55, 8.44], [-9.94, 2.1, 9.83], [-11.8, 4.06, 10.25], [-13.01, 0.09, 10.51], [-10.0, 5.99, 10.88], [-11.16, 7.51, 12.37], [-13.51, 4.48, 12.37], [-12.34, 6.0, 13.89], [-9.4, 0.0, 14.37], [-10.58, 4.0, 14.37], [-12.34, 2.0, 14.86], [-13.51, 3.51, 16.37], [-11.16, 0.48, 16.37], [-9.99, 2.0, 17.89], [-11.75, 4.0, 18.37], [-12.93, 0.0, 18.37], [-9.99, 6.0, 18.86], [-11.16, 7.51, 20.37], [-13.51, 4.48, 20.37], [-12.34, 6.0, 21.89], [-9.4, 0.0, 22.37], [-10.58, 4.0, 22.37], [-12.34, 2.0, 22.85], [-13.51, 3.51, 24.37], [-11.16, 0.48, 24.37], [-10.01, 2.01, 25.88], [-11.79, 4.02, 26.4], [-12.8, 8.01, 26.59], [-9.97, 5.87, 27.16], [-11.22, 7.21, 28.78], [-13.86, 4.17, 28.15], [-12.55, 5.4, 29.73], [-9.48, 1.74, 28.94], [-2.96, 7.28, 39.41], [-2.63, 5.57, 38.69], [-4.3, 6.13, 38.24], [-2.63, 5.58, 36.95], [-4.3, 6.15, 36.4], [-2.96, 7.28, 35.85], [-4.31, 6.14, 34.6], [-2.98, 7.29, 34.04], [-2.64, 5.56, 33.57], [-2.89, 7.28, 32.26], [-2.61, 5.56, 31.79], [-4.35, 5.99, 31.43], [-4.98, 1.57, 39.41], [-4.64, 7.85, 38.69], [-6.32, 0.42, 38.24], [-4.64, 7.87, 36.95], [-6.32, 0.44, 36.4], [-4.97, 1.57, 35.85], [-6.31, 0.45, 34.6], [-4.97, 1.58, 34.02], [-4.62, 7.85, 33.49], [-4.93, 1.52, 32.22], [-4.54, 7.75, 31.7], [-6.33, 0.37, 31.08], [-3.97, 4.42, 39.41], [-3.63, 2.71, 38.69], [-5.31, 3.28, 38.24], [-3.64, 2.73, 36.95], [-5.31, 3.29, 36.4], [-3.96, 4.43, 35.85], [-5.32, 3.29, 34.59], [-3.97, 4.4, 34.05], [-3.63, 2.69, 33.43], [-4.01, 4.37, 32.23], [-3.63, 2.67, 31.59], [-5.34, 3.29, 31.0], [-8.0, 1.0, 39.41], [-7.66, 7.28, 38.69], [-9.34, 7.85, 38.24], [-7.67, 7.3, 36.95], [-9.34, 7.86, 36.4], [-7.99, 1.0, 35.85], [-9.33, 7.88, 34.59], [-7.98, 1.03, 34.05], [-7.65, 7.29, 33.53], [-8.01, 1.01, 32.25], [-7.68, 7.27, 31.76], [-9.32, 7.92, 31.03], [-6.99, 3.85, 39.41], [-6.66, 2.14, 38.69], [-8.33, 2.71, 38.24], [-6.66, 2.16, 36.95], [-8.33, 2.72, 36.4], [-6.98, 3.86, 35.85], [-8.34, 2.74, 34.59], [-6.98, 3.86, 34.02], [-6.64, 2.14, 33.51], [-7.04, 3.77, 32.18], [-6.62, 2.1, 31.76], [-8.32, 2.68, 31.05], [-5.98, 6.71, 39.41], [-5.65, 5.0, 38.69], [-7.32, 5.56, 38.24], [-5.65, 5.01, 36.95], [-7.32, 5.58, 36.4], [-5.98, 6.71, 35.85], [-7.33, 5.59, 34.59], [-5.96, 6.73, 34.06], [-5.63, 5.0, 33.52], [-5.97, 6.75, 32.25], [-5.77, 4.98, 31.76], [-7.39, 5.56, 32.16], [-11.02, 0.43, 39.41], [-10.69, 6.71, 38.69], [-12.36, 7.27, 38.24], [-10.69, 6.73, 36.95], [-12.36, 7.29, 36.4], [-11.01, 0.43, 35.85], [-12.36, 7.3, 34.59], [-11.0, 0.44, 34.03], [-10.68, 6.73, 33.48], [-11.02, 0.51, 32.23], [-10.69, 6.81, 31.71], [-12.41, 7.4, 31.22], [-10.01, 3.28, 39.41], [-9.68, 1.57, 38.69], [-11.35, 2.13, 38.24], [-9.68, 1.58, 36.95], [-11.35, 2.15, 36.4], [-10.01, 3.28, 35.85], [-11.33, 2.17, 34.59], [-10.0, 3.31, 34.01], [-9.65, 1.59, 33.5], [-10.04, 3.32, 32.2], [-9.67, 1.6, 31.71], [-11.36, 2.2, 30.96], [-9.01, 6.14, 39.41], [-8.67, 4.43, 38.69], [-10.35, 4.99, 38.24], [-8.67, 4.44, 36.95], [-10.35, 5.01, 36.4], [-9.0, 6.14, 35.85], [-10.34, 5.02, 34.58], [-9.01, 6.16, 34.02], [-8.67, 4.44, 33.47], [-9.08, 6.18, 32.17], [-8.7, 4.44, 31.69], [-10.32, 5.03, 31.08], [-14.04, 7.85, 39.41], [-13.71, 6.14, 38.69], [-1.28, 6.7, 38.24], [-13.71, 6.15, 36.95], [-1.28, 6.72, 36.4], [-14.04, 7.85, 35.85], [-1.3, 6.73, 34.6], [-14.06, 7.87, 34.05], [-13.69, 6.14, 33.57], [-13.98, 7.88, 32.26], [-13.68, 6.13, 31.8], [-1.19, 6.63, 31.12], [-13.04, 2.71, 39.41], [-12.7, 1.0, 38.69], [-0.27, 1.56, 38.24], [-12.7, 1.01, 36.95], [-0.27, 1.58, 36.4], [-13.03, 2.71, 35.85], [-0.28, 1.6, 34.6], [-13.01, 2.72, 34.04], [-12.69, 1.0, 33.56], [-13.06, 2.8, 32.25], [-12.69, 1.11, 31.84], [-0.22, 1.58, 31.07], [-12.03, 5.57, 39.41], [-11.69, 3.86, 38.69], [-13.37, 4.42, 38.24], [-11.69, 3.87, 36.95], [-13.37, 4.43, 36.4], [-12.02, 5.57, 35.85], [-13.36, 4.44, 34.6], [-12.02, 5.58, 34.05], [-11.68, 3.88, 33.47], [-12.0, 5.62, 32.28], [-11.72, 3.92, 31.68], [-13.51, 4.35, 31.28], [-1.96, 2.14, 39.41], [-1.62, 0.43, 38.69], [-3.29, 0.99, 38.24], [-1.62, 0.44, 36.95], [-3.3, 1.01, 36.4], [-1.95, 2.14, 35.85], [-3.3, 1.02, 34.58], [-1.96, 2.16, 34.0], [-1.63, 0.43, 33.5], [-2.01, 2.09, 32.22], [-1.51, 0.39, 31.75], [-3.21, 0.93, 31.14], [-0.95, 4.99, 39.41], [-0.61, 3.28, 38.69], [-2.29, 3.85, 38.24], [-0.61, 3.3, 36.95], [-2.29, 3.86, 36.4], [-0.94, 5.0, 35.85], [-2.3, 3.86, 34.6], [-0.95, 5.01, 34.07], [-0.6, 3.29, 33.56], [-0.96, 4.98, 32.28], [-0.69, 3.24, 31.83], [-2.31, 3.89, 31.04]], "largest_force_eV_per_A": 0.02}, "notes_on_the_results": {"warnings": ["Alone, the slab of CdAs₂ has states deep in its gap, as a face that isn't fully reconstructed does. Its bare levels, the dipole and the work may therefore be far from a real surface's, and so may the line-up where the crystals hardly bond.", "The Fermi level has reached r²SCAN's own conduction band, whose carriers hold it back, so the barriers are less sure. The edges are read just behind the relaxed atoms.", "The joined cell has rearranged, moving an atom of Cd in CdAs₂ by 3.1 Å, and another search could end elsewhere.", "Alone, the slab of CdAs₂ has rearranged, moving an atom of Cd by 5.0 Å. Its bare levels are that slab's, and the work is measured against it."]}, "run_times": ["structure search with the learned potential PET-MAD and D3 (276 atoms): 544 s on 16 vCPUs (Intel Xeon).", "r²SCAN+rVV10 potentials and edges of a bulk crystal in our DFT code (6 atoms): 7 s on 16 vCPUs (AMD EPYC).", "HSE06 band edges of a bulk crystal in our DFT code (6 atoms): 24 s on 16 vCPUs (AMD EPYC).", "r²SCAN+rVV10 relaxation of a slab in our DFT code, 3 runs (108 to 276 atoms): 217 to 2,207 s each on 16 vCPUs (Intel Xeon).", "r²SCAN+rVV10 single point of a slab in our DFT code, 3 runs (108 to 276 atoms): 170 to 1,309 s each on 16 vCPUs (Intel Xeon)."]}